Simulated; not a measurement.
{"formula": "Y8MnIn3", "space_group": "P6_3mc", "property": "Bader charges", "method": {"name": "r²SCAN, with Bader's analysis of the density", "program": "our DFT code", "known_error": "In our tests on over 100 crystals, our DFT code's and VASP's mean charges of an element differed by 0.01 e in the median, and by about 0.3 e at most, in perchlorates, where our DFT code's match a calculation with all the electrons."}, "notes": ["Sites are numbered by element in the order of the structure's list, and are given only where an element's atoms differ by 0.05 e or more.", "A Bader charge is not an oxidation state: in a salt it's usually smaller, and in an alloy it also counts how the atoms share the space.", "Our own script averages the atoms' charges, and gives any maximum of the density on a bond between two like atoms of a non-metal or metalloid to those atoms.", "Electrons between the atoms, as in an electride, count as an atom's unless the density has a maximum there.", "The remaining notes are on the crystal's structure and ground state.", "r²SCAN can give a metal moments that are too large, or that the real one lacks, and can choose the wrong order."], "values": {"mean_charges_e": {"Y": 1.24, "Mn": -2.68, "In": -2.41}, "charges_of_unlike_sites_e": {"Y1": 1.25, "Y2": 1.26, "Y3": 1.26, "Y4": 1.21}, "mean_basin_volumes_Å3": {"Y": 20.6, "Mn": 40.5, "In": 44.4}}, "structure": {"cell": {"a": 10.604, "c": 6.952}, "sites": [["Y", "2a", 0, 0, 0], ["Y", "2b", "1/3", "2/3", 0.128], ["Y", "6c", 0.1699, 0.8301, 0.7731], ["Y", "6c", 0.4733, 0.5267, 0.4865], ["Mn", "2b", "1/3", "2/3", 0.7047], ["In", "6c", 0.165, 0.835, 0.2448]], "relaxed_in": "r²SCAN", "starting_structure": "a guess, made by putting other elements into another crystal's structure, and relaxing or resizing it with learned potentials"}, "ground_state": {"method": "r²SCAN", "program": "our DFT code", "energy_above_hull_meV_per_atom": 1, "magnetic_order": "ferromagnetic"}, "run_times": {"this_property": ["Our DFT code, r²SCAN single point with Bader charges (24 atoms, 175 k-points, spin-polarised): 2.2 min on 16 vCPUs (AMD EPYC)."]}}